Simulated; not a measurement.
{"series": "Local modes of O_i(0) across hosts", "what_changes": "the host", "about": "These values are gathered from the members' own records, and the series may have further members that aren't given here. A pair of members is compared in the methods that have both. The methods disagree on it if two put it in opposite orders, each by more than any stated margin, and it's otherwise too close to tell if one is within that margin. Signs are counted likewise. A percentage is null where the mean size is within the margin. Agreement between methods doesn't show that they're right.", "quantities": [{"quantity": "the harmonic wavenumber of the highest local vibrational mode of the defect's light atoms and their neighbours, in cm⁻¹", "methods_and_checks": ["Plane-wave PAW DFT in VASP, by finite displacements, in cells of 64 to 224 sites. Each method relaxes the defect itself, on one fixed lattice. A mode counts as local only outside the host's phonon bands, so a defect with none may still vibrate faster than one whose mode lies in a gap between them. Another method's value is for the mode that is highest in r²SCAN, though it may not be that method's own highest. It's r²SCAN's value times their ratio, which may be from a smaller cell or fewer k-points. A small v is a vacancy. For modes of heavier atoms, r²SCAN passed a check against 45 measured lines in semiconductors, with none in an oxide. It found no mode for one. Its harmonic values of the rest were 2.0% off on average and 9% at worst, and its changes between defects in one host were 8% off, with the right sign in 269 of the 270 that were over 3%. HSE06 was about 2% off, and PBEsol and RPBE 3 to 4% too low."], "members": [{"member": "4H-SiC", "note": "In r²SCAN it lies 32% above the host's phonon bands. The light atom with the largest share is O (61%), which is nearest to C at 1.41 Å and Si at 1.59 Å.", "r²SCAN": 1264.0, "HSE06": 1309.0, "PBEsol": 1244.0, "RPBE": 1233.0}, {"member": "Hf₀.₅Zr₀.₅O₂ in hafnia's polar orthorhombic form, with Hf and Zr in alternate (001) planes", "note": "In r²SCAN it lies 21% above the host's phonon bands. The light atom with the largest share is O (54%), which is nearest to O at 1.45 Å and Hf at 2.09 Å. Its form may be metastable in r²SCAN.", "r²SCAN": 950.0, "HSE06": 1051.0, "PBEsol": 920.0, "RPBE": 908.0}, {"member": "SiGe, ordered as zinc blende (the real alloy is random)", "note": "In r²SCAN it lies 148% above the host's phonon bands. The light atom with the largest share is O (78%), which is nearest to Si at 1.61 Å and Ge at 1.79 Å.", "r²SCAN": 1029.0, "HSE06": 1046.0, "PBEsol": 974.0, "RPBE": 967.0}, {"member": "bixbyite In₂O₃", "note": "In r²SCAN it lies 46% above the host's phonon bands. The light atom with the largest share is O (48%), which is nearest to O at 1.49 Å and In at 2.08 Å.", "r²SCAN": 917.0, "HSE06": 1005.0, "PBEsol": 908.0, "RPBE": 882.0}, {"member": "bixbyite Y₂O₃", "note": "In r²SCAN it lies 49% above the host's phonon bands. The light atom with the largest share is O (40%), which is nearest to O at 1.48 Å and Y at 2.21 Å.", "r²SCAN": 922.0, "HSE06": 1011.0, "PBEsol": 909.0, "RPBE": 879.0}, {"member": "crystalline InGaZnO₄, with Ga and Zn ordered in rows", "note": "In r²SCAN it lies 42% above the host's phonon bands. The light atom with the largest share is O (46%), which is nearest to O at 1.45 Å and Ga at 1.89 Å.", "r²SCAN": 993.0, "HSE06": 1081.0, "PBEsol": 976.0, "RPBE": 957.0}, {"member": "diamond", "note": "In r²SCAN it lies 44% above the host's phonon bands. The light atom with the largest share is O (60%), which is nearest to C at 1.26 Å and C at 1.27 Å.", "r²SCAN": 1941.0, "HSE06": 1974.0, "PBEsol": 1904.0, "RPBE": 1901.0}, {"member": "germanium", "note": "In r²SCAN it lies 187% above the host's phonon bands. The light atom with the largest share is O (91%), which is nearest to Ge at 1.77 Å and Ge at 1.78 Å.", "r²SCAN": 852.0, "HSE06": 872.0, "PBEsol": 799.0, "RPBE": 779.0}, {"member": "hexagonal La₂O₃", "note": "In r²SCAN it lies 70% above the host's phonon bands. The light atom with the largest share is O (50%), which is nearest to O at 1.45 Å and La at 2.45 Å.", "r²SCAN": 939.0, "HSE06": 1025.0, "PBEsol": 912.0, "RPBE": 894.0}, {"member": "monoclinic HfO₂", "note": "In r²SCAN it lies 13% above the host's phonon bands. The light atom with the largest share is O (49%), which is nearest to O at 1.48 Å and Hf at 2.18 Å.", "r²SCAN": 925.0, "HSE06": 1008.0, "PBEsol": 915.0}, {"member": "monoclinic ZrO₂", "note": "In r²SCAN it lies 15% above the host's phonon bands. The light atom with the largest share is O (49%), which is nearest to O at 1.48 Å and Zr at 2.20 Å.", "r²SCAN": 928.0, "HSE06": 1008.0, "PBEsol": 925.0}, {"member": "polar orthorhombic HfO₂", "note": "In r²SCAN it lies 20% above the host's phonon bands. The light atom with the largest share is O (54%), which is nearest to O at 1.45 Å and Hf at 2.09 Å.", "r²SCAN": 946.0, "HSE06": 1050.0, "PBEsol": 914.0, "RPBE": 904.0}, {"member": "rock-salt MgO", "note": "In r²SCAN it lies 57% above the host's phonon bands. The light atom with the largest share is O (50%), which is nearest to O at 1.42 Å and Mg at 1.92 Å.", "r²SCAN": 1107.0, "HSE06": 1189.0, "PBEsol": 1088.0, "RPBE": 1082.0}, {"member": "rutile SnO₂", "note": "In r²SCAN it lies 19% above the host's phonon bands. The light atom with the largest share is O (50%), which is nearest to O at 1.49 Å and Sn at 2.04 Å.", "r²SCAN": 920.0, "HSE06": 1017.0, "PBEsol": 887.0, "RPBE": 861.0}, {"member": "silicon", "note": "In r²SCAN it lies 123% above the host's phonon bands. The light atom with the largest share is O (80%), which is nearest to Si at 1.61 Å and Si at 1.61 Å.", "r²SCAN": 1160.0, "HSE06": 1170.0, "PBEsol": 1088.0, "RPBE": 1094.0}, {"member": "wurtzite AlN", "note": "In r²SCAN it lies 17% above the host's phonon bands. The light atom with the largest share is O (60%), which is nearest to N at 1.47 Å and Al at 1.74 Å.", "r²SCAN": 1053.0, "HSE06": 1118.0, "PBEsol": 1029.0, "RPBE": 1016.0}, {"member": "wurtzite GaN", "note": "In r²SCAN it lies 39% above the host's phonon bands. The light atom with the largest share is O (56%), which is nearest to N at 1.46 Å and Ga at 1.82 Å.", "r²SCAN": 1032.0, "HSE06": 1100.0, "PBEsol": 1017.0, "RPBE": 1005.0}, {"member": "wurtzite ZnO", "note": "In r²SCAN it lies 60% above the host's phonon bands. The light atom with the largest share is O (49%), which is nearest to O at 1.47 Å and Zn at 1.94 Å.", "r²SCAN": 934.0, "HSE06": 1043.0, "PBEsol": 925.0, "RPBE": 910.0}, {"member": "zinc-blende GaAs", "note": "In r²SCAN it lies 196% above the host's phonon bands. The light atom with the largest share is O (90%), which is nearest to As at 1.76 Å and Ga at 1.82 Å.", "r²SCAN": 845.0, "HSE06": 864.0, "PBEsol": 794.0, "RPBE": 772.0}, {"member": "zinc-blende InP", "note": "In r²SCAN it lies 180% above the host's phonon bands. The light atom with the largest share is O (74%), which is nearest to P at 1.58 Å and In at 2.06 Å.", "r²SCAN": 955.0, "HSE06": 986.0, "PBEsol": 932.0, "RPBE": 912.0}, {"member": "α-Al₂O₃", "note": "In r²SCAN it lies 16% above the host's phonon bands. The light atom with the largest share is O (48%), which is nearest to O at 1.46 Å and Al at 1.85 Å.", "r²SCAN": 1018.0, "HSE06": 1101.0, "PBEsol": 972.0, "RPBE": 968.0}, {"member": "α-quartz SiO₂", "note": "In r²SCAN it lies in the gap between the host's phonon bands, from 861 to 1062 cm⁻¹. The light atom with the largest share is O (31%), which is nearest to O at 1.48 Å and Si at 1.65 Å.", "r²SCAN": 1007.0, "HSE06": 1076.0, "PBEsol": 983.0, "RPBE": 953.0}, {"member": "β-Ga₂O₃", "note": "In r²SCAN it lies 25% above the host's phonon bands. The light atom with the largest share is O (52%), which is nearest to O at 1.45 Å and Ga at 1.91 Å.", "r²SCAN": 1013.0, "HSE06": 1101.0, "PBEsol": 994.0, "RPBE": 980.0}, {"member": "β-Si₃N₄", "note": "In r²SCAN no such mode was found."}], "agreement": {"margin": 10.0, "all methods": {"on_each_member's_sign": {"agree": 23, "disagree": 0}, "on_each_pair's_order": {"agree": 198, "disagree": 19, "too_close_to_tell": 36}}, "HSE06 against r²SCAN": {"on_each_member's_sign": {"agree": 23, "disagree": 0}, "on_each_pair's_order": {"agree": 211, "disagree": 12, "too_close_to_tell": 30}, "mean_difference": 67.6, "mean_absolute_difference_as_percent_of_the_mean_size": 6.6, "mean_absolute_difference_in_changes_between_members_as_percent_of_their_mean_size": 19.6}, "PBEsol against r²SCAN": {"on_each_member's_sign": {"agree": 23, "disagree": 0}, "on_each_pair's_order": {"agree": 210, "disagree": 5, "too_close_to_tell": 38}, "mean_difference": -27.9, "mean_absolute_difference_as_percent_of_the_mean_size": 2.7, "mean_absolute_difference_in_changes_between_members_as_percent_of_their_mean_size": 11.0}, "RPBE against r²SCAN": {"on_each_member's_sign": {"agree": 21, "disagree": 0}, "on_each_pair's_order": {"agree": 191, "disagree": 1, "too_close_to_tell": 18}, "mean_difference": -44.8, "mean_absolute_difference_as_percent_of_the_mean_size": 4.3, "mean_absolute_difference_in_changes_between_members_as_percent_of_their_mean_size": 9.0}}}]}